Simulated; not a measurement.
{"material": "P-3m1 HfSe₂(0001) on Fm-3m KBr(100)", "family": "junctions of semiconductors and insulators", "design": {"substrate": "KBr", "film": "HfSe2", "fit": 1}, "method": "One abrupt interface between two stoichiometric slabs in vacuum, at 0 K, with the film strained to the substrate. Indices are on the axes of each space group's standard setting. Each crystal was relaxed beforehand in r²SCAN+rVV10 in VASP. The learned potential PET-MAD ranked its faces and endings, and with D3 chose the arrangement, and but for magnetic metals and some other magnets set the film's thinning and inner displacements and each slab's far face, which DFT holds as they are. r²SCAN+rVV10 in our DFT code (PAW, 480 eV, dipole correction) relaxed up to 6 Å on each side of the interface, and the same atoms of each slab alone, for up to three pairs of endings. The values are those of the pair with the highest work of separation less the cost of its two cuts, which is the potential's less what the bare slabs gain in DFT. Band edges are those of the unstrained bulk crystals in HSE06, plus any spin–orbit shift from r²SCAN in VASP, lined up by the atoms' potentials in each slab's middle, and followed to the interface along any field there.", "check_against_measurements": {"summary": "The valence offsets were compared with published measurements on 103 pairs, whatever face was measured, and the conduction offsets on 40, many of them derived from measured gaps. They were 0.91 and 0.93 eV off (root mean square). Half of the valence offsets were within 0.38 eV, but 19 missed by over 1 eV, and the worst by 3.9 eV. Sorted afterwards, those with a face that is said to be made neutral by a partly filled plane, or with a warning of a field, did no better than predicting no change, and those with a gap of over 6 eV were about 1.2 eV off. The work and the dipole are unchecked. About a fifth of the library was added after this comparison: most of its magnets, ordered alloys and semimetals, every crystal of over 24 atoms, and those with Pr, Nd or a noble gas.", "properties": {"valence offset": {"bar": "missed, with a mean error in a change of 0.92 eV, against a bar of 0.35 and 1.76 for predicting no change", "least_change_taken_as_resolved": "0.95 eV"}, "conduction offset": {"bar": "missed, with a mean error in a change of 0.70 eV, against a bar of 0.35 and 1.42 for predicting no change", "least_change_taken_as_resolved": "0.95 eV"}}}, "known_limit": "Our DFT code often warns that a k-mesh, which is shifted off Γ, lacks the crystal's symmetry. For 107 bulk crystals with that warning, the HSE06 gaps were within 0.1 eV of VASP's. Its effect on the slabs is untested.", "warnings": ["Nothing tests how far the two crystals would react in time, or whether this interface could be grown. Other faces, endings or oxygen contents can give very different values."], "substrate": {"formula": "KBr", "space_group": "Fm-3m", "lattice_lengths_A": [6.545, 6.545, 6.545], "face": "(100)", "cells_in_the_ending": 1, "outer_planes_before_relaxing": "KBr, KBr at 3.3 Å", "on_the_relaxed_bare_face": "each element's outermost atom lies at a depth of 0.0 Å for Br and 0.0 Å for K", "hse06_gap_eV": 5.52, "r2scan_rvv10_gap_without_spin_orbit_coupling_eV": 5.05, "spin_orbit_coupling_included": true, "bare_ionisation_energy_eV": 6.5, "bare_electron_affinity_eV": 0.98}, "film": {"formula": "HfSe2", "space_group": "P-3m1", "lattice_lengths_A": [3.755, 3.755, 6.19], "face": "(0001)", "cells_in_the_ending": 1, "outer_planes_before_relaxing": "Se, Hf at 1.6 Å", "on_the_relaxed_bare_face": "each element's outermost atom lies at a depth of 0.0 Å for Se and 1.5 Å for Hf", "note": "The lattice lengths are the unstrained crystal's, and the bare levels the strained film's.", "hse06_gap_eV": 1.0, "r2scan_rvv10_gap_without_spin_orbit_coupling_eV": 0.78, "spin_orbit_coupling_included": true, "bare_ionisation_energy_eV": 5.98, "bare_electron_affinity_eV": 4.98}, "fit": "5 cells of HfSe₂(0001) on 3 of KBr(100), with [1-100] along [001], in 64.3 Å² and 96 atoms; the film is strained by +4.6% and +0.6% in the plane and −1.7% along its normal", "values": {"valence_offset_eV": 0.66, "conduction_offset_eV": -3.86, "work_of_separation_J_per_m2": 0.21, "shortest_distance_across_A": 3.68, "interface_dipole_eV": 0.14, "alignment": "straddling (type I), with the lower conduction edge in HfSe₂ and the higher valence edge in HfSe₂"}, "standard_errors": {}, "definitions": {"valence_offset_eV": "The film's valence edge less the substrate's.", "conduction_offset_eV": "The film's conduction edge less the substrate's.", "work_of_separation_J_per_m2": "The energy to part the interface into two relaxed slabs, with the film still strained.", "shortest_distance_across_A": "The shortest distance between an atom of the substrate and one of the film.", "interface_dipole_eV": "How far joining raises the film's levels against the substrate's, from where a common vacuum level puts them."}, "search": ["the learned potential PET-MAD, with D3's dispersion, relaxed 32 placings, and has a work of separation of 0.27 J/m² for this one", "KBr ends, before relaxing and in one cell of its face, in KBr, KBr at 3.3 Å", "HfSe₂ ends, before relaxing and in one cell of its face, in Se, Hf at 1.6 Å"], "other_endings": [], "bonding": "shortest distance across 3.68 Å (Se–K, the film's atom first); contacts within 1.17 times their covalent radii and 0.7 Å of both atoms' shortest: Se–K 4.7 per nm² at 3.68–3.72 Å", "structure": {"cell_A": [[4.628, 4.628, 0.0], [-9.256, 4.628, 0.0], [0.0, 0.0, 56.0]], "symbols": "K Br K Br K Br K Br K Br K Br K Br K Br K Br K Br K Br K Br K Br K Br K Br K Br K Br K Br Se Hf Se Se Hf Se Se Hf Se Se Hf Se Se Hf Se Se Hf Se Se Hf Se Se Hf Se Se Hf Se Se Hf Se Se Hf Se Se Hf Se Se Hf Se Se Hf Se Se Hf Se Se Hf Se Se Hf Se Se Hf Se Se Hf Se Se Hf Se", "substrate_atoms": 36, "positions_from_the_learned_potential_A": [[-2.31, 6.94, 7.51], [-4.63, 9.25, 7.49], [-4.62, 4.64, 10.76], [-2.32, 6.94, 10.77], [-2.31, 6.94, 14.04], [-0.0, 4.63, 14.04], [-4.63, 4.63, 17.32], [-2.31, 6.94, 17.32], [-2.31, 6.95, 20.61], [0.0, 0.01, 20.57], [-4.63, 4.65, 23.95], [-2.33, 6.95, 23.8], [-6.94, 6.94, 7.51], [-0.0, 4.63, 7.49], [-9.24, 4.64, 10.76], [2.31, 2.31, 10.77], [-6.94, 6.94, 14.04], [-4.63, 4.63, 14.04], [0.0, 0.0, 17.32], [-6.94, 6.94, 17.32], [2.32, 2.32, 20.62], [0.0, 4.64, 20.57], [-0.0, 0.02, 23.94], [2.32, 2.34, 23.8], [-2.31, 2.31, 7.51], [-4.63, 4.63, 7.49], [0.01, 4.64, 10.76], [-2.32, 2.31, 10.77], [-2.31, 2.31, 14.04], [4.63, 4.63, 14.04], [-0.0, 4.63, 17.32], [-2.31, 2.31, 17.32], [-2.31, 2.32, 20.62], [-4.63, 4.64, 20.57], [0.0, 4.64, 23.94], [-2.3, 2.34, 23.8], [-0.69, 5.84, 48.51], [-0.06, 3.68, 47.0], [1.49, 5.25, 45.49], [-0.65, 5.88, 42.39], [-0.02, 3.73, 40.88], [1.54, 5.28, 39.37], [-0.65, 5.88, 36.31], [-0.02, 3.73, 34.8], [1.54, 5.28, 33.29], [-0.61, 5.91, 30.17], [0.02, 3.76, 28.66], [1.58, 5.32, 27.15], [-3.47, 8.61, 48.51], [-2.84, 6.46, 47.0], [-5.91, 3.39, 45.49], [-8.05, 4.03, 42.39], [-2.79, 6.51, 40.88], [-5.86, 3.43, 39.37], [-8.05, 4.03, 36.31], [-2.79, 6.51, 34.8], [-5.86, 3.43, 33.29], [-8.01, 4.07, 30.17], [-2.75, 6.55, 28.68], [-5.82, 3.47, 27.16], [-4.4, 4.91, 48.51], [-3.77, 2.76, 47.0], [-2.21, 4.32, 45.49], [-4.35, 4.95, 42.39], [-3.72, 2.8, 40.88], [-2.16, 4.35, 39.37], [-4.35, 4.95, 36.31], [-3.72, 2.8, 34.8], [-2.16, 4.35, 33.29], [-4.3, 4.99, 30.17], [-3.68, 2.84, 28.67], [-2.13, 4.4, 27.14], [-1.62, 2.13, 48.51], [3.64, 4.61, 47.0], [0.57, 1.54, 45.49], [-1.57, 2.18, 42.39], [3.69, 4.65, 40.88], [0.61, 1.58, 39.37], [-1.57, 2.18, 36.31], [3.69, 4.65, 34.8], [0.61, 1.58, 33.29], [-1.54, 2.21, 30.17], [3.72, 4.68, 28.67], [0.65, 1.62, 27.15], [2.08, 3.06, 48.51], [-6.54, 5.54, 47.0], [-4.98, 7.1, 45.49], [2.13, 3.1, 42.39], [-6.5, 5.58, 40.88], [-4.94, 7.13, 39.37], [2.13, 3.1, 36.31], [-6.5, 5.58, 34.8], [-4.94, 7.13, 33.29], [2.16, 3.13, 30.17], [-6.45, 5.62, 28.68], [-4.9, 7.17, 27.15]], "relaxed_positions_A": [[-2.31, 6.94, 7.51], [-4.63, 9.25, 7.49], [-4.62, 4.64, 10.76], [-2.32, 6.94, 10.77], [-2.31, 6.94, 14.04], [0.0, 4.63, 14.04], [-4.63, 4.63, 17.32], [-2.31, 6.94, 17.32], [-2.32, 6.94, 20.58], [0.0, 0.01, 20.6], [-4.63, 4.63, 23.86], [-2.33, 6.93, 23.84], [-6.94, 6.94, 7.51], [0.0, 4.63, 7.49], [-9.24, 4.64, 10.76], [2.31, 2.31, 10.77], [-6.94, 6.94, 14.04], [-4.63, 4.63, 14.04], [0.0, 0.0, 17.32], [-6.94, 6.94, 17.32], [2.32, 2.32, 20.59], [0.0, 4.64, 20.59], [0.0, 0.01, 23.86], [2.32, 2.33, 23.85], [-2.31, 2.31, 7.51], [-4.63, 4.63, 7.49], [0.01, 4.64, 10.76], [-2.32, 2.31, 10.77], [-2.31, 2.31, 14.04], [4.63, 4.63, 14.04], [0.0, 4.63, 17.32], [-2.31, 2.31, 17.32], [-2.31, 2.32, 20.59], [-4.63, 4.63, 20.6], [0.0, 4.64, 23.86], [-2.3, 2.33, 23.85], [-0.71, 5.82, 48.49], [-0.08, 3.67, 46.99], [1.48, 5.23, 45.48], [-0.66, 5.86, 42.38], [-0.03, 3.72, 40.87], [1.53, 5.27, 39.36], [-0.66, 5.86, 36.29], [-0.03, 3.72, 34.78], [1.53, 5.27, 33.27], [-0.6, 5.91, 30.17], [0.02, 3.76, 28.66], [1.59, 5.31, 27.15], [-3.48, 8.6, 48.49], [-2.85, 6.45, 46.99], [-5.92, 3.38, 45.48], [-8.06, 4.01, 42.38], [-2.8, 6.49, 40.87], [-5.88, 3.42, 39.36], [-8.06, 4.01, 36.29], [-2.8, 6.49, 34.78], [-5.88, 3.42, 33.27], [-8.0, 4.06, 30.17], [-2.74, 6.54, 28.66], [-5.81, 3.47, 27.15], [-4.41, 4.9, 48.49], [-3.78, 2.75, 46.99], [-2.22, 4.31, 45.48], [-4.36, 4.94, 42.38], [-3.73, 2.79, 40.87], [-2.17, 4.34, 39.36], [-4.36, 4.94, 36.29], [-3.73, 2.79, 34.78], [-2.17, 4.34, 33.27], [-4.3, 4.99, 30.17], [-3.67, 2.84, 28.66], [-2.12, 4.39, 27.14], [-1.63, 2.12, 48.49], [3.63, 4.6, 46.99], [0.56, 1.53, 45.48], [-1.58, 2.16, 42.38], [3.68, 4.64, 40.87], [0.6, 1.56, 39.36], [-1.58, 2.16, 36.29], [3.68, 4.64, 34.78], [0.6, 1.56, 33.27], [-1.53, 2.2, 30.18], [3.73, 4.68, 28.66], [0.66, 1.61, 27.15], [2.07, 3.04, 48.49], [-6.56, 5.52, 46.99], [-5.0, 7.08, 45.48], [2.12, 3.09, 42.38], [-6.51, 5.57, 40.87], [-4.95, 7.12, 39.36], [2.12, 3.09, 36.29], [-6.51, 5.57, 34.78], [-4.95, 7.12, 33.27], [2.17, 3.13, 30.18], [-6.45, 5.62, 28.66], [-4.89, 7.17, 27.14]], "largest_force_eV_per_A": 0.009}, "run_times": ["structure search with the learned potential PET-MAD and D3 (96 atoms): 94 s on 16 vCPUs (AMD EPYC).", "r²SCAN+rVV10 potentials and edges of a bulk crystal in our DFT code, 2 runs (2 to 3 atoms): 3 to 4 s each on 16 vCPUs (AMD EPYC).", "HSE06 band edges of a bulk crystal in our DFT code, 2 runs (2 to 3 atoms): 6 to 13 s each on 16 vCPUs (AMD EPYC, Intel Xeon).", "r²SCAN+rVV10 relaxation of a slab in our DFT code, 3 runs (36 to 96 atoms): 59 to 1,110 s each on 16 vCPUs (AMD EPYC, Intel Xeon).", "r²SCAN+rVV10 single point of a slab in our DFT code, 3 runs (36 to 96 atoms): 11 to 104 s each on 16 vCPUs (AMD EPYC, Intel Xeon)."]}